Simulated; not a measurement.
{"series": "Wet etching by OH⁻, with 3 further water molecules: Si–H, with OH or SiH₃ on the centre", "what_changes": "the number of SiH₃ groups on the centre", "about": "These values are gathered from the members' own records, and the series may have further members that aren't given here. A pair of members is compared in the methods that have both. The methods disagree on it if two put it in opposite orders, each by more than any stated margin, and it's otherwise too close to tell if one is within that margin. Signs are counted likewise. A percentage is null where the mean size is within the margin. Agreement between methods doesn't show that they're right.", "quantities": [{"quantity": "the free-energy barrier at 25 °C, in kJ/mol, as the largest rise from the separate reactants, their complex or an intermediate", "methods_and_checks": ["Each cluster is a free molecule, whose name gives the bond that breaks after a dash, or as atoms 1 and 2 of its SMILES, and one step's rate isn't a film's etch rate. The functionals' values are def2-TZVPD single points by PySCF 2.15.1, in SMD water unless another continuum is named, on B3LYP-D4's structures, which a learned potential proposed, and with B3LYP-D4's vibrations. Any CCSD(T) is Psi4 1.11's DLPNO, with MP2's correction to the basis limit and ωB97M-V's solvation. The separate reactants are the cluster alone, and the etchant with its waters, each at 1 mol/L but for water, which is pure. Every method's barrier is along the path whose top is the lowest found by ωB97M-V, though it may start from a minimum beside that path, and every method's highest free energy is on that same path, which needn't be the lowest by the other methods. These calculations missed their check against measurements. ωB97M-V's barriers are 13 kJ/mol (17%) off on average for molecules in water, and order 49 of 53 clearly different pairs rightly, but its differences are about as far off as the measured ones are large. Against films' etch rates it's 27 kJ/mol (30%) off for Si, Ge and their compounds, and 44 (54%) too low for metals' oxides. It orders only 24 of 35 clear pairs of films rightly, and wrongly makes nitride faster than silica in dilute HF, and Ge slower than Si in H₂O₂.", "Water's own path also runs in such a bath, so a barrier above water's doesn't mean that this etchant slows the step."], "members": [{"member": "Si(OH)₃–H", "note": "Associative.", "ωB97M-V": 49.8, "PBE0-D3(BJ)": 51.2, "r²SCAN-D4": 51.0, "LC-ωPBE-D3(BJ)": 52.0, "CCSD(T)": 56.6, "ωB97M-V in C-PCM": 46.4}, {"member": "Si(SiH₃)(OH)₂–H", "note": "Associative.", "ωB97M-V": 42.2, "PBE0-D3(BJ)": 49.1, "r²SCAN-D4": 44.5, "LC-ωPBE-D3(BJ)": 45.5, "CCSD(T)": 47.4, "ωB97M-V in C-PCM": 39.0}, {"member": "Si(SiH₃)₂(OH)–H", "note": "Associative. Its record lists a doubt.", "ωB97M-V": 50.2, "PBE0-D3(BJ)": 54.1, "r²SCAN-D4": 51.2, "LC-ωPBE-D3(BJ)": 55.3, "CCSD(T)": 64.7, "ωB97M-V in C-PCM": 48.2}, {"member": "Si(SiH₃)₃–H", "note": "Associative.", "ωB97M-V": 76.6, "PBE0-D3(BJ)": 70.6, "r²SCAN-D4": 64.7, "LC-ωPBE-D3(BJ)": 79.0, "CCSD(T)": 88.3, "ωB97M-V in C-PCM": 76.8}], "agreement": {"margin": 4.0, "all methods": {"on_each_member's_sign": {"agree": 4, "disagree": 0}, "on_each_pair's_order": {"agree": 4, "disagree": 0, "too_close_to_tell": 2}}, "PBE0-D3(BJ) against ωB97M-V": {"on_each_member's_sign": {"agree": 4, "disagree": 0}, "on_each_pair's_order": {"agree": 4, "disagree": 0, "too_close_to_tell": 2}, "mean_difference": 1.55, "mean_absolute_difference_as_percent_of_the_mean_size": 8.3, "mean_absolute_difference_in_changes_between_members_as_percent_of_their_mean_size": 39.8}, "r²SCAN-D4 against ωB97M-V": {"on_each_member's_sign": {"agree": 4, "disagree": 0}, "on_each_pair's_order": {"agree": 5, "disagree": 0, "too_close_to_tell": 1}, "mean_difference": -1.85, "mean_absolute_difference_as_percent_of_the_mean_size": 7.5, "mean_absolute_difference_in_changes_between_members_as_percent_of_their_mean_size": 41.3}, "LC-ωPBE-D3(BJ) against ωB97M-V": {"on_each_member's_sign": {"agree": 4, "disagree": 0}, "on_each_pair's_order": {"agree": 5, "disagree": 0, "too_close_to_tell": 1}, "mean_difference": 3.25, "mean_absolute_difference_as_percent_of_the_mean_size": 5.9, "mean_absolute_difference_in_changes_between_members_as_percent_of_their_mean_size": 9.3}, "CCSD(T) against ωB97M-V": {"on_each_member's_sign": {"agree": 4, "disagree": 0}, "on_each_pair's_order": {"agree": 5, "disagree": 0, "too_close_to_tell": 1}, "mean_difference": 9.55, "mean_absolute_difference_as_percent_of_the_mean_size": 17.5, "mean_absolute_difference_in_changes_between_members_as_percent_of_their_mean_size": 31.7}, "ωB97M-V in C-PCM against ωB97M-V": {"on_each_member's_sign": {"agree": 4, "disagree": 0}, "on_each_pair's_order": {"agree": 5, "disagree": 0, "too_close_to_tell": 1}, "mean_difference": -2.1, "mean_absolute_difference_as_percent_of_the_mean_size": 4.0, "mean_absolute_difference_in_changes_between_members_as_percent_of_their_mean_size": 11.6}}}, {"quantity": "the path's highest free energy above the separate reactants at 25 °C, in kJ/mol", "methods_and_checks": ["Each cluster is a free molecule, whose name gives the bond that breaks after a dash, or as atoms 1 and 2 of its SMILES, and one step's rate isn't a film's etch rate. The functionals' values are def2-TZVPD single points by PySCF 2.15.1, in SMD water unless another continuum is named, on B3LYP-D4's structures, which a learned potential proposed, and with B3LYP-D4's vibrations. Any CCSD(T) is Psi4 1.11's DLPNO, with MP2's correction to the basis limit and ωB97M-V's solvation. The separate reactants are the cluster alone, and the etchant with its waters, each at 1 mol/L but for water, which is pure. Every method's barrier is along the path whose top is the lowest found by ωB97M-V, though it may start from a minimum beside that path, and every method's highest free energy is on that same path, which needn't be the lowest by the other methods. These calculations missed their check against measurements. ωB97M-V's barriers are 13 kJ/mol (17%) off on average for molecules in water, and order 49 of 53 clearly different pairs rightly, but its differences are about as far off as the measured ones are large. Against films' etch rates it's 27 kJ/mol (30%) off for Si, Ge and their compounds, and 44 (54%) too low for metals' oxides. It orders only 24 of 35 clear pairs of films rightly, and wrongly makes nitride faster than silica in dilute HF, and Ge slower than Si in H₂O₂.", "Water's own path also runs in such a bath, so a barrier above water's doesn't mean that this etchant slows the step."], "members": [{"member": "Si(OH)₃–H", "ωB97M-V": 41.3, "PBE0-D3(BJ)": 42.2, "r²SCAN-D4": 36.3, "LC-ωPBE-D3(BJ)": 50.9, "CCSD(T)": 49.2, "ωB97M-V in C-PCM": 34.4}, {"member": "Si(SiH₃)(OH)₂–H", "ωB97M-V": 32.3, "PBE0-D3(BJ)": 35.5, "r²SCAN-D4": 25.8, "LC-ωPBE-D3(BJ)": 41.5, "CCSD(T)": 38.5, "ωB97M-V in C-PCM": 26.2}, {"member": "Si(SiH₃)₂(OH)–H", "ωB97M-V": 36.8, "PBE0-D3(BJ)": 39.5, "r²SCAN-D4": 32.3, "LC-ωPBE-D3(BJ)": 46.1, "CCSD(T)": 48.4, "ωB97M-V in C-PCM": 31.3}, {"member": "Si(SiH₃)₃–H", "ωB97M-V": 76.6, "PBE0-D3(BJ)": 70.6, "r²SCAN-D4": 64.7, "LC-ωPBE-D3(BJ)": 79.0, "CCSD(T)": 88.3, "ωB97M-V in C-PCM": 76.8}], "agreement": {"margin": 4.0, "all methods": {"on_each_member's_sign": {"agree": 4, "disagree": 0}, "on_each_pair's_order": {"agree": 4, "disagree": 0, "too_close_to_tell": 2}}, "PBE0-D3(BJ) against ωB97M-V": {"on_each_member's_sign": {"agree": 4, "disagree": 0}, "on_each_pair's_order": {"agree": 4, "disagree": 0, "too_close_to_tell": 2}, "mean_difference": 0.2, "mean_absolute_difference_as_percent_of_the_mean_size": 6.8, "mean_absolute_difference_in_changes_between_members_as_percent_of_their_mean_size": 21.4}, "r²SCAN-D4 against ωB97M-V": {"on_each_member's_sign": {"agree": 4, "disagree": 0}, "on_each_pair's_order": {"agree": 5, "disagree": 0, "too_close_to_tell": 1}, "mean_difference": -6.97, "mean_absolute_difference_as_percent_of_the_mean_size": 14.9, "mean_absolute_difference_in_changes_between_members_as_percent_of_their_mean_size": 17.2}, "LC-ωPBE-D3(BJ) against ωB97M-V": {"on_each_member's_sign": {"agree": 4, "disagree": 0}, "on_each_pair's_order": {"agree": 6, "disagree": 0}, "mean_difference": 7.63, "mean_absolute_difference_as_percent_of_the_mean_size": 16.3, "mean_absolute_difference_in_changes_between_members_as_percent_of_their_mean_size": 15.8}, "CCSD(T) against ωB97M-V": {"on_each_member's_sign": {"agree": 4, "disagree": 0}, "on_each_pair's_order": {"agree": 5, "disagree": 0, "too_close_to_tell": 1}, "mean_difference": 9.35, "mean_absolute_difference_as_percent_of_the_mean_size": 20.0, "mean_absolute_difference_in_changes_between_members_as_percent_of_their_mean_size": 14.7}, "ωB97M-V in C-PCM against ωB97M-V": {"on_each_member's_sign": {"agree": 4, "disagree": 0}, "on_each_pair's_order": {"agree": 5, "disagree": 0, "too_close_to_tell": 1}, "mean_difference": -4.57, "mean_absolute_difference_as_percent_of_the_mean_size": 10.0, "mean_absolute_difference_in_changes_between_members_as_percent_of_their_mean_size": 15.9}}}]}